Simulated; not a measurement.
{"formula": "SbOF3", "space_group": "P2_12_12_1", "property": "elastic stiffness", "method": {"name": "r²SCAN, from the stresses under strains of about 1% with the atoms relaxed, at 0 K", "program": "dft", "known_error": "In our tests of r²SCAN on semiconductors and insulators without moments, the bulk modulus was typically 6% from the measured one (167 crystals), and the shear modulus 4%, mostly too high (57)."}, "notes": ["The constants are the independent ones, in Voigt's notation, with x along a and y in the plane of a and b.", "The first three moduli are a polycrystal's, as Hill's means of Reuss's and Voigt's bounds, and they give the sound speeds and the Debye temperature. The hydrostatic bulk modulus is a single crystal's, in the limit of zero pressure. The minimum conductivity is Cahill's estimate of what vibrations alone would carry in the same solid fully disordered, at high temperature, and isn't the crystal's.", "An elastically stable crystal can still have unstable vibrations.", "The values leave out spin–orbit coupling.", "The remaining notes are on the crystal's structure and ground state.", "The gap of a halide in r²SCAN is typically 25 to 35% too narrow, by our tests."], "caution": "The crystal's structure or ground state is in some doubt; see the notes after the results.", "values": {"bulk_modulus_GPa": 46.7, "shear_modulus_GPa": 32.3, "young_modulus_GPa": 78.7, "poisson_ratio": 0.22, "elastically_stable": true, "elastic_constants_GPa": {"C11": 64.6, "C12": 29.5, "C13": 28.2, "C22": 77.0, "C23": 37.0, "C33": 97.3, "C44": 41.1, "C55": 51.2, "C66": 30.0}, "density_g_per_cm3": 4.9, "hydrostatic_bulk_modulus_GPa": 45.9, "bulk_modulus_bounds_GPa": [45.9, 47.6], "shear_modulus_bounds_GPa": [30.5, 34.1], "universal_anisotropy_index": 0.62, "bulk_over_shear_modulus": 1.45, "young_moduli_along_x_y_z_GPa": [50.8, 56.7, 75.8], "linear_compressibilities_along_x_y_z_per_TPa": [10.3, 6.76, 4.71], "longitudinal_sound_speed_km_per_s": 4.28, "transverse_sound_speed_km_per_s": 2.57, "mean_sound_speed_km_per_s": 2.84, "debye_temperature_K": 358, "minimum_lattice_thermal_conductivity_W_per_m_K": 0.94}, "structure": {"cell": {"a": 5.196, "b": 5.505, "c": 9.223}, "sites": [["Sb", "4a", 0.148, 0.1438, 0.1136], ["O", "4a", 0.1846, 0.658, 0.4714], ["F", "4a", 0.0412, 0.4528, 0.226], ["F", "4a", 0.0892, 0.8563, 0.7505], ["F", "4a", 0.2582, 0.1584, 0.5409]], "relaxed_in": "r²SCAN", "starting_structure": "a guess, made by putting other elements into another crystal's structure, and relaxing or resizing it with learned potentials"}, "ground_state": {"method": "r²SCAN", "program": "dft", "energy_above_hull_meV_per_atom": 4, "magnetic_order": "none"}, "notes_on_the_results": {"notes": ["The remaining notes are on the crystal's structure and ground state.", "Only estimates put some other structures of this formula higher, so one may still be lower. They rest on stored DFT results in the DFT code's r²SCAN+D4, shifted by a fit to the scale of the DFT code's r²SCAN. Only the shift depends on structures that a learned potential relaxed."]}, "run_times": {"this_property": ["r²SCAN relaxation in a fixed cell for the elastic constants, 7 runs (20 atoms, 72 k-points): from 8 s (1 step) to 29 s (6 steps) on 16 vCPUs (AMD EPYC), summing to 2.7 min."]}}